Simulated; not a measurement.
{"material": "P-62m TaN(10-10) on Cm ScAl₃N₄(010) [wurtzite (11-20)]", "family": "metals on semiconductors and insulators", "design": {"substrate": "ScAl3N4", "film": "TaN", "fit": 1}, "method": "One abrupt interface between two stoichiometric slabs in vacuum, at 0 K, with the film strained to the substrate. Indices are on the axes of each space group's standard setting. Each crystal was relaxed beforehand in r²SCAN+rVV10 in VASP. The learned potential PET-MAD ranked its faces and endings, and with D3 chose the arrangement, and but for magnetic metals and some other magnets set the film's thinning and inner displacements and each slab's far face, which DFT holds as they are. r²SCAN+rVV10 in our DFT code (PAW, 480 eV, dipole correction) relaxed up to 6 Å on each side of the interface, and the same atoms of each slab alone, for up to three pairs of endings. The values are those of the pair with the highest work of separation less the cost of its two cuts, which is the potential's less what the bare slabs gain in DFT. Band edges are those of the unstrained bulk crystals in HSE06, plus any spin–orbit shift from r²SCAN in VASP, lined up by the atoms' potentials in each slab's middle, and followed to the interface along any field there.", "check_against_measurements": {"summary": "The barriers were compared with published measurements on 249 pairs, whatever face was measured and with a pair's two barriers related by its measured gap, and were 0.45 eV off for electrons and 0.53 for holes (root mean square), with the largest misses on wide gaps. Their differences between two substrates under one metal beat predicting none, though for electrons only narrowly without the gaps of over 5 eV, but those between two metals on one substrate didn't: they were 0.44 eV off against 0.38, though 70% of those measured at 0.2 eV or more had the right sign. The works were compared with those of 62 pairs, mostly from liquid drops on ceramics or glass and then raised by 28% (the median by which the solid metals' calculated surface energies exceed their liquids' measured surface tensions), and were 0.76 J/m² too high on average, most of all on nitrides, SiC and diamond, and their differences were worse than predicting none (1.04 against 0.54 J/m²). The dipole is unchecked. Where two metals' barriers were calculated to differ by 0.65 eV or more, the measured difference was typically a third of that, so a ranking of metals is the calculation's, and may not hold in real contacts. The 25 electron barriers that were calculated at 0.6 eV or less, with 1.5 eV or more for holes, were 0.5 eV too low on average. About a fifth of the library was added after this comparison: most of its magnets, ordered alloys and semimetals, every crystal of over 24 atoms, and those with Pr, Nd or a noble gas. Eleven electron barriers with those metals, seven of them Cr's, were then 0.77 eV off, or 0.43 without Cr on BN, which was 2.2 eV too low. Three more were stopped unfinished.", "properties": {"electron barrier": {"bar": "missed, with an error in a change of substrate of 0.63 eV, against a bar of 0.40 and 1.31 for predicting no change", "least_change_taken_as_resolved": "0.65 eV"}, "hole barrier": {"bar": "missed, with an error in a change of substrate of 0.80 eV, against a bar of 0.40 and 1.71 for predicting no change", "least_change_taken_as_resolved": "0.8 eV"}}, "failed": {"a barrier's change between two metals on one substrate": "an error of 0.44 eV, against a bar of 0.40 and 0.38 for predicting no change", "work of separation": "an error in a change of 1.04 J/m², against a bar of 0.45 and 0.54 for predicting no change"}}, "known_limit": "Against measurements of liquid metals on crystals with a gap, this method's works of separation did worse than predicting no change. They are those of ideal, clean faces, and can be many times the measured ones, above all on diamond, SiC and nitrides. Our DFT code often warns that a k-mesh, which is shifted off Γ, lacks the crystal's symmetry. For 107 bulk crystals with that warning, the HSE06 gaps were within 0.1 eV of VASP's. Its effect on the slabs is untested.", "warnings": ["ScAl₃N₄ is a small ordered cell, which stands for a crystal whose mixed atoms are usually disordered. Its gap and band edges may differ from a random one's by a few tenths of an eV.", "Nothing tests how far the two crystals would react in time, or whether this interface could be grown. Other faces, endings or oxygen contents can give very different values."], "caution": "Some of these results are doubtful; see the notes after them.", "substrate": {"formula": "ScAl3N4", "space_group": "Cm", "lattice_lengths_A": [11.554, 3.202, 5.592], "face": "(010)", "cells_in_the_ending": 1, "outer_planes_before_relaxing": "ScAl₃N₄, ScAl₃N₄ at 1.6 Å", "on_the_relaxed_bare_face": "each element's outermost atom lies at a depth of 0.0 Å for Sc, 0.1 Å for N and 0.4 Å for Al", "hse06_gap_eV": 5.04, "r2scan_rvv10_gap_without_spin_orbit_coupling_eV": 4.23, "spin_orbit_coupling_included": false, "bare_ionisation_energy_eV": 6.02, "bare_electron_affinity_eV": 0.98}, "film": {"formula": "TaN", "space_group": "P-62m", "lattice_lengths_A": [5.193, 5.193, 2.905], "face": "(10-10)", "cells_in_the_ending": 1, "outer_planes_before_relaxing": "TaN, TaN at 1.6 Å, TaN at 2.9 Å", "on_the_relaxed_bare_face": "each element's outermost atom lies at a depth of 0.0 Å for Ta and 0.1 Å for N", "note": "The lattice lengths are the unstrained crystal's, and the bare levels the strained film's.", "bare_work_function_eV": 3.93}, "fit": "4 cells of TaN(10-10) on 1 of ScAl₃N₄(010), with [0001] along [001], in 56.5 Å² and 168 atoms; the film is strained by −2.6% and −3.8% in the plane and +2.3% along its normal", "values": {"electron_barrier_eV": 1.8, "hole_barrier_eV": 3.24, "work_of_separation_J_per_m2": 3.23, "shortest_distance_across_A": 1.91, "interface_dipole_eV": 1.15}, "standard_errors": {}, "definitions": {"electron_barrier_eV": "The substrate's conduction edge less the Fermi level.", "hole_barrier_eV": "The Fermi level less the substrate's valence edge.", "work_of_separation_J_per_m2": "The energy to part the interface into two relaxed slabs, with the film still strained.", "shortest_distance_across_A": "The shortest distance between an atom of the substrate and one of the film.", "interface_dipole_eV": "How far joining raises the film's levels against the substrate's, from where a common vacuum level puts them."}, "search": ["the learned potential PET-MAD, with D3's dispersion, relaxed 48 placings of 3 pairs of endings, and has a work of separation of 3.34 J/m² for this one", "ScAl₃N₄ ends, before relaxing and in one cell of its face, in ScAl₃N₄, ScAl₃N₄ at 1.6 Å", "TaN ends, before relaxing and in one cell of its face, in TaN, TaN at 1.6 Å, TaN at 2.9 Å", "ScAl₃N₄'s indices are on its ordered cell's axes, and its (010) is the (11-20) face of its parent wurtzite"], "other_endings": ["in the same DFT with TaN ending in TaN, TaN at 1.4 Å, TaN at 3.0 Å, which ranks 0.51 J/m² behind: electron barrier 1.98 eV, hole barrier 3.06 eV, dipole +1.87 eV and work of separation 2.69 J/m², with a bare work function of 4.83 eV for TaN and N–Al nearest across (its joined cell's furthest atom, of N, moved 1.01 Å)", "in the same DFT with TaN ending in TaN, TaN at 1.8 Å, which ranks 0.70 J/m² behind: electron barrier 2.53 eV, hole barrier 2.51 eV, dipole +1.28 eV and work of separation 2.73 J/m², with a bare work function of 4.79 eV for TaN and N–Al nearest across (its joined cell's furthest atom, of N, moved 0.59 Å)"], "bonding": "shortest distance across 1.91 Å (N–Al, the film's atom first); contacts within 1.17 times their covalent radii and 0.7 Å of both atoms' shortest: N–Al 3.5 per nm² at 1.91–1.92 Å, Ta–N 10.6 per nm² at 2.06–2.37 Å, N–Sc 3.5 per nm² at 2.19–2.20 Å, Ta–Al 5.3 per nm² at 2.67–2.83 Å", "structure": {"cell_A": [[5.592, 0.0, 0.0], [0.0, 10.111, 0.0], [0.0, 0.0, 44.8]], "symbols": "Sc Al Al Al N N N N Sc Al Al Al N N N N Sc Al Al Al N N N N Sc Al Al Al N N N N Sc Al Al Al N N N N Sc Al Al Al N N N N Sc Al Al Al N N N N Sc Al Al Al N N N N Sc Al Al Al N N N N Sc Al Al Al N N N N Sc Al Al Al N N N N Sc Al Al Al N N N N Ta N N Ta Ta N Ta N N Ta Ta N Ta N N Ta Ta N Ta N N Ta Ta N Ta N N Ta Ta N Ta N N Ta Ta N Ta N N Ta Ta N Ta N N Ta Ta N Ta N N Ta Ta N Ta N N Ta Ta N Ta N N Ta Ta N Ta N N Ta Ta N", "substrate_atoms": 96, "positions_from_the_learned_potential_A": [[2.72, 4.99, 6.53], [4.48, 2.71, 7.11], [3.01, 0.13, 6.98], [4.41, 7.66, 7.02], [4.64, 4.47, 6.82], [2.86, 1.93, 6.9], [4.55, 9.41, 6.61], [2.78, 6.93, 6.89], [0.03, 10.06, 8.21], [1.87, 7.6, 8.35], [5.57, 5.1, 8.31], [1.83, 2.55, 8.35], [2.0, 9.51, 8.35], [0.0, 7.06, 8.36], [1.73, 4.41, 8.23], [0.01, 2.03, 8.41], [2.77, 5.04, 9.89], [4.69, 2.62, 10.0], [2.84, 0.04, 9.95], [4.64, 7.6, 9.98], [4.78, 4.52, 9.95], [2.82, 2.01, 9.96], [4.58, 9.48, 9.89], [2.78, 7.12, 9.97], [0.0, 10.11, 11.54], [1.91, 7.68, 11.54], [0.04, 5.11, 11.54], [1.86, 2.54, 11.54], [2.0, 9.58, 11.54], [0.04, 7.07, 11.54], [1.76, 4.41, 11.54], [0.0, 2.08, 11.54], [2.8, 5.05, 13.14], [4.7, 2.63, 13.14], [2.83, 0.05, 13.14], [4.66, 7.6, 13.14], [4.79, 4.53, 13.14], [2.84, 2.01, 13.14], [4.55, 9.47, 13.14], [2.8, 7.13, 13.14], [0.0, 10.11, 14.74], [1.91, 7.68, 14.74], [0.04, 5.11, 14.74], [1.86, 2.54, 14.74], [2.0, 9.58, 14.74], [0.04, 7.07, 14.74], [1.76, 4.41, 14.74], [0.0, 2.08, 14.74], [2.8, 5.05, 16.34], [4.7, 2.63, 16.34], [2.83, 0.05, 16.34], [4.66, 7.6, 16.34], [4.79, 4.53, 16.34], [2.84, 2.01, 16.34], [4.55, 9.47, 16.34], [2.8, 7.13, 16.34], [0.0, 10.11, 17.94], [1.91, 7.68, 17.94], [0.04, 5.11, 17.94], [1.86, 2.54, 17.94], [2.0, 9.58, 17.94], [0.04, 7.07, 17.94], [1.76, 4.41, 17.94], [0.0, 2.08, 17.94], [2.79, 5.01, 19.6], [4.71, 2.61, 19.54], [2.86, 0.06, 19.44], [4.64, 7.61, 19.53], [4.8, 4.51, 19.62], [2.84, 2.05, 19.49], [4.59, 9.5, 19.62], [2.81, 7.06, 19.5], [0.04, 10.06, 21.3], [1.85, 7.58, 21.04], [5.58, 5.11, 21.24], [1.84, 2.62, 21.02], [1.94, 9.46, 20.85], [5.57, 7.04, 21.17], [1.75, 4.47, 21.36], [0.02, 2.09, 21.22], [2.59, 4.93, 23.15], [4.6, 2.64, 22.76], [2.83, 0.06, 22.26], [4.54, 7.54, 22.7], [4.7, 4.59, 22.99], [2.87, 1.95, 22.4], [4.34, 9.37, 22.78], [2.68, 7.03, 22.68], [5.23, 9.84, 24.59], [2.16, 8.26, 23.99], [5.13, 5.38, 24.71], [1.59, 1.68, 23.72], [1.51, 9.93, 23.54], [5.25, 7.28, 24.47], [2.33, 2.91, 24.9], [5.34, 1.96, 24.37], [2.34, 2.09, 38.27], [0.95, 0.62, 38.22], [0.95, 8.27, 37.23], [2.35, 9.84, 36.89], [0.95, 2.33, 35.34], [0.95, 0.32, 35.38], [2.34, 9.91, 33.84], [0.95, 8.35, 33.55], [0.95, 0.77, 32.56], [2.34, 7.39, 32.28], [0.95, 9.92, 30.78], [0.95, 7.91, 30.76], [2.35, 2.34, 29.21], [0.95, 0.78, 29.01], [0.95, 8.34, 28.02], [2.35, 9.91, 27.69], [0.94, 2.24, 26.25], [0.94, 0.26, 26.3], [2.34, 7.15, 38.27], [0.95, 5.68, 38.22], [0.95, 3.21, 37.23], [2.35, 4.78, 36.89], [0.95, 7.39, 35.34], [0.95, 5.37, 35.38], [2.34, 4.86, 33.84], [0.95, 3.3, 33.55], [0.95, 5.83, 32.56], [2.34, 2.34, 32.28], [0.95, 4.89, 30.75], [0.95, 2.89, 30.75], [2.35, 7.35, 29.24], [0.95, 5.79, 28.92], [0.96, 3.3, 27.94], [2.34, 4.91, 27.55], [0.95, 7.37, 26.24], [0.91, 5.34, 26.04], [5.14, 2.09, 38.27], [3.74, 0.62, 38.22], [3.74, 8.27, 37.23], [5.14, 9.84, 36.89], [3.74, 2.33, 35.34], [3.74, 0.32, 35.38], [5.14, 9.91, 33.84], [3.74, 8.35, 33.55], [3.74, 0.77, 32.56], [5.14, 7.39, 32.28], [3.75, 9.92, 30.78], [3.74, 7.91, 30.76], [5.14, 2.34, 29.22], [3.74, 0.78, 29.0], [3.74, 8.33, 28.01], [5.14, 9.88, 27.75], [3.78, 2.17, 26.09], [3.76, 0.17, 26.19], [5.14, 7.15, 38.27], [3.74, 5.68, 38.22], [3.74, 3.21, 37.23], [5.14, 4.78, 36.89], [3.74, 7.39, 35.34], [3.74, 5.37, 35.38], [5.14, 4.86, 33.84], [3.74, 3.3, 33.55], [3.74, 5.83, 32.56], [5.14, 2.34, 32.28], [3.74, 4.89, 30.75], [3.74, 2.89, 30.74], [5.14, 7.35, 29.25], [3.73, 5.79, 28.92], [3.72, 3.26, 27.84], [5.13, 4.84, 27.63], [3.72, 7.45, 26.19], [3.76, 5.43, 26.05]], "relaxed_positions_A": [[2.72, 4.99, 6.53], [4.48, 2.71, 7.11], [3.01, 0.13, 6.98], [4.41, 7.66, 7.02], [4.64, 4.47, 6.82], [2.86, 1.93, 6.9], [4.55, 9.41, 6.61], [2.78, 6.93, 6.89], [0.03, 10.06, 8.21], [1.87, 7.6, 8.35], [5.57, 5.1, 8.31], [1.83, 2.55, 8.35], [2.0, 9.51, 8.35], [0.0, 7.06, 8.36], [1.73, 4.41, 8.23], [0.01, 2.03, 8.41], [2.77, 5.04, 9.89], [4.69, 2.62, 10.0], [2.84, 0.04, 9.95], [4.64, 7.6, 9.98], [4.78, 4.52, 9.95], [2.82, 2.01, 9.96], [4.58, 9.48, 9.89], [2.78, 7.12, 9.97], [0.0, 10.11, 11.54], [1.91, 7.68, 11.54], [0.04, 5.11, 11.54], [1.86, 2.54, 11.54], [2.0, 9.58, 11.54], [0.04, 7.07, 11.54], [1.76, 4.41, 11.54], [0.0, 2.08, 11.54], [2.8, 5.05, 13.14], [4.7, 2.63, 13.14], [2.83, 0.05, 13.14], [4.66, 7.6, 13.14], [4.79, 4.53, 13.14], [2.84, 2.01, 13.14], [4.55, 9.47, 13.14], [2.8, 7.13, 13.14], [0.0, 10.11, 14.74], [1.91, 7.68, 14.74], [0.04, 5.11, 14.74], [1.86, 2.54, 14.74], [2.0, 9.58, 14.74], [0.04, 7.07, 14.74], [1.76, 4.41, 14.74], [0.0, 2.08, 14.74], [2.8, 5.05, 16.34], [4.7, 2.63, 16.34], [2.83, 0.05, 16.34], [4.66, 7.6, 16.34], [4.79, 4.53, 16.34], [2.84, 2.01, 16.34], [4.55, 9.47, 16.34], [2.8, 7.13, 16.34], [0.0, 10.11, 17.94], [1.91, 7.68, 17.94], [0.04, 5.11, 17.94], [1.86, 2.54, 17.94], [2.0, 9.58, 17.94], [0.04, 7.07, 17.94], [1.76, 4.41, 17.94], [0.0, 2.08, 17.94], [2.79, 5.0, 19.63], [4.71, 2.6, 19.56], [2.86, 0.06, 19.44], [4.64, 7.61, 19.55], [4.81, 4.51, 19.62], [2.84, 2.05, 19.48], [4.59, 9.51, 19.61], [2.81, 7.04, 19.49], [0.03, 10.03, 21.36], [1.86, 7.57, 21.05], [5.58, 5.11, 21.27], [1.83, 2.61, 21.02], [1.93, 9.45, 20.83], [5.57, 7.04, 21.17], [1.76, 4.46, 21.37], [0.01, 2.07, 21.2], [2.58, 4.91, 23.22], [4.59, 2.64, 22.77], [2.8, 0.06, 22.24], [4.53, 7.52, 22.72], [4.7, 4.59, 23.0], [2.88, 1.92, 22.37], [4.28, 9.35, 22.8], [2.68, 7.0, 22.67], [5.2, 9.88, 24.61], [2.21, 8.29, 23.96], [5.13, 5.36, 24.75], [1.57, 1.7, 23.7], [1.45, 9.93, 23.49], [5.25, 7.3, 24.49], [2.31, 2.96, 24.83], [5.33, 1.95, 24.35], [2.33, 2.08, 38.28], [0.94, 0.61, 38.23], [0.93, 8.25, 37.24], [2.33, 9.82, 36.9], [0.93, 2.32, 35.35], [0.93, 0.3, 35.39], [2.33, 9.9, 33.85], [0.93, 8.34, 33.56], [0.93, 0.75, 32.57], [2.33, 7.38, 32.29], [0.94, 9.91, 30.78], [0.94, 7.88, 30.77], [2.33, 2.35, 29.22], [0.94, 0.79, 29.01], [0.93, 8.35, 28.04], [2.34, 9.9, 27.69], [0.91, 2.25, 26.23], [0.93, 0.25, 26.29], [2.33, 7.13, 38.28], [0.94, 5.66, 38.23], [0.93, 3.19, 37.24], [2.33, 4.77, 36.9], [0.94, 7.37, 35.35], [0.93, 5.36, 35.39], [2.33, 4.84, 33.85], [0.93, 3.28, 33.56], [0.93, 5.81, 32.57], [2.33, 2.32, 32.29], [0.94, 4.86, 30.75], [0.93, 2.85, 30.76], [2.33, 7.35, 29.24], [0.94, 5.8, 28.93], [0.95, 3.32, 27.95], [2.33, 4.91, 27.56], [0.95, 7.39, 26.25], [0.93, 5.35, 26.07], [5.13, 2.08, 38.28], [3.73, 0.61, 38.23], [3.73, 8.25, 37.24], [5.13, 9.82, 36.9], [3.73, 2.32, 35.35], [3.73, 0.3, 35.39], [5.13, 9.9, 33.85], [3.73, 8.34, 33.56], [3.73, 0.75, 32.57], [5.13, 7.38, 32.29], [3.73, 9.91, 30.77], [3.73, 7.88, 30.77], [5.12, 2.34, 29.22], [3.72, 0.78, 28.99], [3.73, 8.35, 28.03], [5.13, 9.91, 27.75], [3.76, 2.22, 26.1], [3.74, 0.2, 26.2], [5.13, 7.13, 38.28], [3.73, 5.66, 38.23], [3.73, 3.19, 37.24], [5.13, 4.77, 36.9], [3.73, 7.37, 35.35], [3.73, 5.36, 35.39], [5.13, 4.84, 33.85], [3.73, 3.28, 33.56], [3.73, 5.81, 32.57], [5.13, 2.32, 32.29], [3.73, 4.86, 30.76], [3.73, 2.85, 30.76], [5.13, 7.34, 29.26], [3.72, 5.8, 28.93], [3.71, 3.28, 27.88], [5.12, 4.84, 27.62], [3.69, 7.45, 26.22], [3.73, 5.4, 26.05]], "largest_force_eV_per_A": 0.05}, "notes_on_the_results": {"warnings": ["The joined cell has rearranged, moving an atom of N in ScAl₃N₄ by 1.6 Å, and another search could end elsewhere.", "The crystals have begun to react or mix, and the values include that. These atoms have lost at least half of their shortest bonds to their own crystal, and are bonded to the other: 1 N of ScAl₃N₄ (from Al to Ta)."]}, "run_times": ["structure search with the learned potential PET-MAD and D3 (168 atoms): 334 s on 16 vCPUs (Intel Xeon).", "r²SCAN+rVV10 potentials and edges of a bulk crystal in our DFT code (8 atoms): 4 s on 16 vCPUs (AMD EPYC).", "HSE06 band edges of a bulk crystal in our DFT code (8 atoms): 8 s on 16 vCPUs (AMD EPYC).", "r²SCAN+rVV10 relaxation of a slab in our DFT code, 7 runs (72 to 168 atoms): 75 to 810 s each on 16 vCPUs (AMD EPYC, Intel Xeon).", "r²SCAN+rVV10 single point of a slab in our DFT code, 7 runs (72 to 168 atoms): 56 to 503 s each on 16 vCPUs (AMD EPYC, Intel Xeon)."]}